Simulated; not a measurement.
{"material": "Cmcm FeAl₆(001) on R-3m GeSb₂Te₄(0001)", "family": "metals on semiconductors and insulators", "design": {"substrate": "GeSb2Te4", "film": "FeAl6", "fit": 1}, "method": "One abrupt interface between two stoichiometric slabs in vacuum, at 0 K, with the film strained to the substrate. Indices are on the axes of each space group's standard setting. Each crystal was relaxed beforehand in r²SCAN+rVV10 in VASP. The learned potential PET-MAD ranked its faces and endings, and with D3 chose the arrangement, and but for magnetic metals and some other magnets set the film's thinning and inner displacements and each slab's far face, which DFT holds as they are. r²SCAN+rVV10 in our DFT code (PAW, 480 eV, dipole correction) relaxed up to 6 Å on each side of the interface, and the same atoms of each slab alone, for up to three pairs of endings. The values are those of the pair with the highest work of separation less the cost of its two cuts, which is the potential's less what the bare slabs gain in DFT. Band edges are those of the unstrained bulk crystals in HSE06, plus any spin–orbit shift, lined up by the atoms' potentials in each slab's middle, and followed to the interface along any field there. The spin–orbit shifts of GeSb₂Te₄ are HSE06's own, on that build. They're how far the whole zone's edges move, against the mean potential, when the coupling is turned on.", "check_against_measurements": {"summary": "The barriers were compared with published measurements on 249 pairs, whatever face was measured and with a pair's two barriers related by its measured gap, and were 0.45 eV off for electrons and 0.53 for holes (root mean square), with the largest misses on wide gaps. Their differences between two substrates under one metal beat predicting none, though for electrons only narrowly without the gaps of over 5 eV, but those between two metals on one substrate didn't: they were 0.44 eV off against 0.38, though 70% of those measured at 0.2 eV or more had the right sign. The works were compared with those of 62 pairs, mostly from liquid drops on ceramics or glass and then raised by 28% (the median by which the solid metals' calculated surface energies exceed their liquids' measured surface tensions), and were 0.76 J/m² too high on average, most of all on nitrides, SiC and diamond, and their differences were worse than predicting none (1.04 against 0.54 J/m²). The dipole is unchecked. Where two metals' barriers were calculated to differ by 0.65 eV or more, the measured difference was typically a third of that, so a ranking of metals is the calculation's, and may not hold in real contacts. The 25 electron barriers that were calculated at 0.6 eV or less, with 1.5 eV or more for holes, were 0.5 eV too low on average. About a fifth of the library was added after this comparison: most of its magnets, ordered alloys and semimetals, every crystal of over 24 atoms, and those with Pr, Nd or a noble gas. Eleven electron barriers with those metals, seven of them Cr's, were then 0.77 eV off, or 0.43 without Cr on BN, which was 2.2 eV too low. Three more were stopped unfinished.", "properties": {"electron barrier": {"bar": "missed, with an error in a change of substrate of 0.63 eV, against a bar of 0.40 and 1.31 for predicting no change", "least_change_taken_as_resolved": "0.65 eV"}, "hole barrier": {"bar": "missed, with an error in a change of substrate of 0.80 eV, against a bar of 0.40 and 1.71 for predicting no change", "least_change_taken_as_resolved": "0.8 eV"}}, "failed": {"a barrier's change between two metals on one substrate": "an error of 0.44 eV, against a bar of 0.40 and 0.38 for predicting no change", "work of separation": "an error in a change of 1.04 J/m², against a bar of 0.45 and 0.54 for predicting no change"}}, "known_limit": "Against measurements of liquid metals on crystals with a gap, this method's works of separation did worse than predicting no change. They are those of ideal, clean faces, and can be many times the measured ones, above all on diamond, SiC and nitrides. Our DFT code often warns that a k-mesh, which is shifted off Γ, lacks the crystal's symmetry. For 107 bulk crystals with that warning, the HSE06 gaps were within 0.1 eV of VASP's. Its effect on the slabs is untested.", "warnings": ["GeSb₂Te₄ is a small ordered cell, which stands for a crystal whose mixed atoms are usually disordered. Its gap and band edges may differ from a random one's by a few tenths of an eV.", "Nothing tests how far the two crystals would react in time, or whether this interface could be grown. Other faces, endings or oxygen contents can give very different values."], "caution": "Some of these results are doubtful; see the notes after them.", "substrate": {"formula": "GeSb2Te4", "space_group": "R-3m", "lattice_lengths_A": [4.26, 4.26, 41.25], "face": "(0001)", "cells_in_the_ending": 1, "outer_planes_before_relaxing": "Te, Sb at 1.7 Å", "on_the_relaxed_bare_face": "each element's outermost atom lies at a depth of 0.0 Å for Te, 1.7 Å for Sb and 5.4 Å for Ge", "hse06_gap_eV": 0.12, "r2scan_rvv10_gap_without_spin_orbit_coupling_eV": 0.31, "spin_orbit_coupling_included": true, "bare_ionisation_energy_eV": 4.59, "bare_electron_affinity_eV": 4.47}, "film": {"formula": "FeAl6", "space_group": "Cmcm", "lattice_lengths_A": [7.368, 6.39, 8.665], "face": "(001)", "cells_in_the_ending": 1, "outer_planes_before_relaxing": "Al, FeAl₂ at 1.3 Å, Al at 2.6 Å", "on_the_relaxed_bare_face": "each element's outermost atom lies at a depth of 0.0 Å for Al and 2.0 Å for Fe", "note": "The lattice lengths are the unstrained crystal's, and the bare levels the strained film's.", "bare_work_function_eV": 4.28}, "fit": "4 cells of FeAl₆(001) on 6 of GeSb₂Te₄(0001), with [100] along [10-10], in 94.3 Å² and 168 atoms; the film is strained by +0.1% and +0.0% in the plane and +0.1% along its normal", "values": {"electron_barrier_eV": 0.15, "hole_barrier_eV": -0.02, "work_of_separation_J_per_m2": 1.07, "shortest_distance_across_A": 2.62, "interface_dipole_eV": -0.34}, "standard_errors": {"electron_barrier_eV": 0.2, "hole_barrier_eV": 0.2, "interface_dipole_eV": 0.2}, "definitions": {"electron_barrier_eV": "The substrate's conduction edge less the Fermi level.", "hole_barrier_eV": "The Fermi level less the substrate's valence edge.", "work_of_separation_J_per_m2": "The energy to part the interface into two relaxed slabs, with the film still strained.", "shortest_distance_across_A": "The shortest distance between an atom of the substrate and one of the film.", "interface_dipole_eV": "How far joining raises the film's levels against the substrate's, from where a common vacuum level puts them.", "standard_errors": "Rough allowances for tied endings, a field in a slab, charge in r²SCAN's bands or a semimetal's gap on the k-mesh. They aren't statistical, and leave out the method's own error."}, "search": ["the learned potential PET-MAD, with D3's dispersion, relaxed 48 placings of 3 pairs of endings, and has a work of separation of 1.00 J/m² for this one", "GeSb₂Te₄ ends, before relaxing and in one cell of its face, in Te, Sb at 1.7 Å", "FeAl₆ ends, before relaxing and in one cell of its face, in Al, FeAl₂ at 1.3 Å, Al at 2.6 Å"], "other_endings": null, "bonding": "shortest distance across 2.62 Å (Al–Te, the film's atom first); contacts within 1.17 times their covalent radii and 0.7 Å of both atoms' shortest: Al–Te 12.7 per nm² at 2.62–2.93 Å, Fe–Te 2.1 per nm² at 2.70–2.74 Å", "structure": {"cell_A": [[0.0, 7.378, 0.0], [-12.78, 0.0, 0.0], [0.0, 0.0, 53.76]], "symbols": "Te Sb Te Ge Te Sb Te Te Sb Te Ge Te Sb Te Te Sb Te Ge Te Sb Te Te Sb Te Ge Te Sb Te Te Sb Te Ge Te Sb Te Te Sb Te Ge Te Sb Te Te Sb Te Ge Te Sb Te Te Sb Te Ge Te Sb Te Te Sb Te Ge Te Sb Te Te Sb Te Ge Te Sb Te Te Sb Te Ge Te Sb Te Te Sb Te Ge Te Sb Te Al Al Al Fe Al Al Al Al Al Al Fe Al Al Al Al Al Al Fe Al Al Al Al Al Al Fe Al Al Al Al Al Al Fe Al Al Al Al Al Al Fe Al Al Al Al Al Al Fe Al Al Al Al Al Al Fe Al Al Al Al Al Al Fe Al Al Al Al Al Al Fe Al Al Al Al Al Al Fe Al Al Al Al Al Al Fe Al Al Al", "substrate_atoms": 84, "positions_from_the_learned_potential_A": [[-8.52, 2.46, 7.4], [-6.38, 1.23, 9.09], [-8.52, 0.0, 11.1], [-8.52, 2.46, 12.76], [-6.39, 1.23, 14.45], [-6.39, 3.69, 16.46], [-8.52, 2.46, 18.16], [-6.39, 1.23, 21.11], [-8.52, 0.0, 22.81], [-8.52, 2.46, 24.82], [-6.39, 1.23, 26.51], [-6.4, 3.69, 28.23], [-8.63, 2.49, 30.15], [-6.27, 1.47, 31.85], [-10.65, 6.15, 7.4], [-8.51, 4.92, 9.09], [-10.65, 3.69, 11.1], [-10.65, 6.15, 12.76], [-8.52, 4.92, 14.45], [-8.52, 7.38, 16.46], [-10.65, 6.15, 18.16], [-8.52, 4.92, 21.11], [-10.65, 3.69, 22.81], [-10.65, 6.15, 24.82], [-8.52, 4.92, 26.51], [-8.57, 0.08, 28.27], [-10.64, 6.12, 30.12], [-8.82, 4.42, 33.16], [-4.26, 2.46, 7.4], [-2.12, 1.23, 9.09], [-4.26, 0.0, 11.1], [-4.26, 2.46, 12.76], [-2.13, 1.23, 14.45], [-2.13, 3.69, 16.46], [-4.26, 2.46, 18.16], [-2.13, 1.23, 21.11], [-4.26, 0.0, 22.81], [-4.26, 2.46, 24.82], [-2.13, 1.23, 26.51], [-2.07, 3.71, 28.1], [-2.98, 1.96, 30.71], [-2.45, 1.55, 33.5], [-6.39, 6.15, 7.4], [-4.25, 4.92, 9.09], [-6.39, 3.69, 11.1], [-6.39, 6.15, 12.76], [-4.26, 4.92, 14.45], [-4.26, 7.38, 16.46], [-6.39, 6.15, 18.16], [-4.26, 4.92, 21.11], [-6.39, 3.69, 22.81], [-6.39, 6.15, 24.82], [-4.26, 4.92, 26.51], [-4.39, 7.28, 28.22], [-6.44, 5.98, 30.08], [-4.29, 5.14, 32.0], [-12.78, 2.46, 7.4], [-10.64, 1.23, 9.09], [-12.78, 0.0, 11.1], [-12.78, 2.46, 12.76], [-10.65, 1.23, 14.45], [-10.65, 3.69, 16.46], [-12.78, 2.46, 18.16], [-10.65, 1.23, 21.11], [-12.78, 0.0, 22.81], [-12.78, 2.46, 24.82], [-10.65, 1.23, 26.51], [-10.59, 3.7, 28.11], [-0.23, 2.62, 30.16], [-10.65, 1.08, 32.0], [-2.13, 6.15, 7.4], [-12.77, 4.92, 9.09], [-2.13, 3.69, 11.1], [-2.13, 6.15, 12.76], [-0.0, 4.92, 14.45], [-0.0, 7.38, 16.46], [-2.13, 6.15, 18.16], [-0.0, 4.92, 21.11], [-2.13, 3.69, 22.81], [-2.13, 6.15, 24.82], [-0.0, 4.92, 26.51], [-12.68, 7.31, 28.27], [-2.31, 6.5, 30.22], [-0.11, 4.92, 31.96], [-2.31, 4.62, 46.36], [-2.79, 2.09, 46.28], [-3.33, 6.92, 45.67], [-5.39, 6.91, 44.14], [-1.11, 0.9, 44.33], [-1.13, 5.58, 44.03], [-3.36, 6.91, 42.95], [-2.37, 1.89, 42.01], [-2.52, 4.45, 42.01], [-1.54, 6.84, 41.16], [-12.32, 6.83, 39.85], [-3.82, 5.48, 39.85], [-3.8, 0.78, 39.84], [-1.57, 6.83, 38.48], [-2.57, 4.44, 37.66], [-2.54, 1.84, 37.66], [-3.32, 6.84, 36.45], [-5.51, 6.87, 35.75], [-0.99, 0.74, 35.65], [-1.11, 5.44, 35.57], [-5.17, 7.12, 33.56], [-8.7, 4.62, 46.36], [-9.18, 2.09, 46.28], [-9.72, 6.92, 45.67], [-11.78, 6.91, 44.14], [-7.5, 0.9, 44.33], [-7.52, 5.58, 44.03], [-9.75, 6.91, 42.95], [-8.76, 1.89, 42.01], [-8.91, 4.45, 42.01], [-7.93, 6.84, 41.16], [-5.93, 6.83, 39.85], [-10.21, 5.48, 39.85], [-10.19, 0.78, 39.84], [-7.9, 6.82, 38.49], [-8.86, 4.43, 37.66], [-8.9, 1.85, 37.66], [-9.7, 6.81, 36.67], [-11.78, 6.76, 35.68], [-7.57, 0.8, 35.51], [-7.45, 5.49, 35.43], [-10.07, 6.76, 34.04], [-5.5, 0.93, 46.36], [-5.98, 5.77, 46.28], [-6.52, 3.23, 45.67], [-8.59, 3.23, 44.14], [-4.31, 4.59, 44.33], [-4.32, 1.89, 44.03], [-6.55, 3.22, 42.95], [-5.57, 5.58, 42.01], [-5.71, 0.76, 42.01], [-4.73, 3.15, 41.16], [-2.73, 3.14, 39.85], [-7.01, 1.79, 39.85], [-6.99, 4.47, 39.84], [-4.77, 3.13, 38.56], [-5.62, 0.74, 37.75], [-5.57, 5.53, 37.71], [-6.62, 3.16, 36.79], [-8.61, 3.16, 35.56], [-4.38, 4.61, 35.22], [-4.44, 1.83, 35.53], [-6.61, 2.96, 34.11], [-11.89, 0.93, 46.36], [-12.37, 5.77, 46.28], [-0.13, 3.23, 45.67], [-2.2, 3.23, 44.14], [-10.7, 4.59, 44.33], [-10.71, 1.89, 44.03], [-0.16, 3.22, 42.95], [-11.96, 5.58, 42.01], [-12.1, 0.76, 42.01], [-11.12, 3.15, 41.16], [-9.12, 3.14, 39.85], [-0.62, 1.79, 39.85], [-0.6, 4.47, 39.84], [-11.12, 3.14, 38.53], [-11.94, 0.72, 37.72], [-12.01, 5.54, 37.73], [-0.28, 3.13, 36.9], [-2.24, 3.16, 35.6], [-10.78, 4.45, 35.5], [-10.79, 1.75, 35.35], [-0.21, 3.28, 34.2]], "relaxed_positions_A": [[-8.52, 2.46, 7.4], [-6.38, 1.23, 9.09], [-8.52, 0.0, 11.1], [-8.52, 2.46, 12.76], [-6.39, 1.23, 14.45], [-6.39, 3.69, 16.46], [-8.52, 2.46, 18.16], [-6.39, 1.23, 21.11], [-8.52, 0.0, 22.81], [-8.52, 2.46, 24.82], [-6.39, 1.23, 26.51], [-6.32, 3.59, 28.09], [-8.36, 3.02, 29.94], [-6.29, 1.5, 32.06], [-10.65, 6.15, 7.4], [-8.51, 4.92, 9.09], [-10.65, 3.69, 11.1], [-10.65, 6.15, 12.76], [-8.52, 4.92, 14.45], [-8.52, 7.38, 16.46], [-10.65, 6.15, 18.16], [-8.52, 4.92, 21.11], [-10.65, 3.69, 22.81], [-10.65, 6.15, 24.82], [-8.52, 4.92, 26.51], [-8.5, -0.03, 28.29], [-10.52, 6.28, 30.17], [-8.79, 4.59, 33.48], [-4.26, 2.46, 7.4], [-2.12, 1.23, 9.09], [-4.26, 0.0, 11.1], [-4.26, 2.46, 12.76], [-2.13, 1.23, 14.45], [-2.13, 3.69, 16.46], [-4.26, 2.46, 18.16], [-2.13, 1.23, 21.11], [-4.26, 0.0, 22.81], [-4.26, 2.46, 24.82], [-2.13, 1.23, 26.51], [-2.07, 3.76, 28.08], [-3.05, 1.91, 30.77], [-2.25, 1.55, 33.56], [-6.39, 6.15, 7.4], [-4.25, 4.92, 9.09], [-6.39, 3.69, 11.1], [-6.39, 6.15, 12.76], [-4.26, 4.92, 14.45], [-4.26, 7.38, 16.46], [-6.39, 6.15, 18.16], [-4.26, 4.92, 21.11], [-6.39, 3.69, 22.81], [-6.39, 6.15, 24.82], [-4.26, 4.92, 26.51], [-4.26, 7.32, 28.15], [-7.75, 5.75, 30.74], [-4.34, 5.1, 32.19], [-12.78, 2.46, 7.4], [-10.64, 1.23, 9.09], [-12.78, 0.0, 11.1], [-12.78, 2.46, 12.76], [-10.65, 1.23, 14.45], [-10.65, 3.69, 16.46], [-12.78, 2.46, 18.16], [-10.65, 1.23, 21.11], [-12.78, 0.0, 22.81], [-12.78, 2.46, 24.82], [-10.65, 1.23, 26.51], [-10.59, 3.74, 28.17], [-0.28, 2.36, 29.99], [-10.83, 1.19, 32.0], [-2.13, 6.15, 7.4], [-12.77, 4.92, 9.09], [-2.13, 3.69, 11.1], [-2.13, 6.15, 12.76], [0.0, 4.92, 14.45], [0.0, 7.38, 16.46], [-2.13, 6.15, 18.16], [0.0, 4.92, 21.11], [-2.13, 3.69, 22.81], [-2.13, 6.15, 24.82], [0.0, 4.92, 26.51], [-12.84, 7.44, 28.14], [-2.54, 6.45, 30.31], [-0.06, 4.87, 32.09], [-2.34, 4.62, 46.57], [-2.82, 2.08, 46.48], [-3.36, 6.91, 45.87], [-5.43, 6.91, 44.34], [-1.15, 0.9, 44.53], [-1.16, 5.57, 44.23], [-3.39, 6.9, 43.16], [-2.41, 1.88, 42.21], [-2.55, 4.45, 42.22], [-1.57, 6.83, 41.37], [-12.35, 6.82, 40.05], [-3.85, 5.47, 40.05], [-3.83, 0.78, 40.05], [-1.58, 6.83, 38.67], [-2.55, 4.42, 37.85], [-2.56, 1.83, 37.84], [-3.29, 6.8, 36.67], [-5.45, 6.88, 35.9], [-0.98, 0.73, 35.84], [-1.09, 5.42, 35.73], [-5.28, 7.05, 33.66], [-8.73, 4.62, 46.57], [-9.21, 2.08, 46.48], [-9.75, 6.91, 45.87], [-11.82, 6.91, 44.34], [-7.54, 0.9, 44.53], [-7.55, 5.57, 44.23], [-9.78, 6.9, 43.16], [-8.8, 1.88, 42.21], [-8.94, 4.45, 42.22], [-7.96, 6.83, 41.37], [-5.96, 6.82, 40.05], [-10.24, 5.47, 40.05], [-10.22, 0.78, 40.05], [-7.96, 6.82, 38.69], [-8.85, 4.43, 37.83], [-8.89, 1.84, 37.86], [-9.66, 6.8, 36.69], [-11.82, 6.76, 35.92], [-7.52, 0.81, 35.75], [-7.38, 5.51, 35.62], [-11.73, 6.72, 33.69], [-5.53, 0.93, 46.57], [-6.02, 5.77, 46.48], [-6.56, 3.22, 45.87], [-8.62, 3.22, 44.34], [-4.34, 4.59, 44.53], [-4.36, 1.88, 44.23], [-6.59, 3.21, 43.16], [-5.6, 5.57, 42.21], [-5.75, 0.76, 42.22], [-4.76, 3.14, 41.37], [-2.76, 3.14, 40.05], [-7.05, 1.78, 40.05], [-7.03, 4.47, 40.05], [-4.8, 3.14, 38.75], [-5.63, 0.74, 37.91], [-5.57, 5.54, 37.87], [-6.57, 3.17, 36.88], [-8.62, 3.1, 35.78], [-4.26, 4.66, 35.23], [-4.34, 1.77, 35.59], [-6.75, 2.92, 34.21], [-11.92, 0.93, 46.57], [-12.4, 5.77, 46.48], [-0.17, 3.22, 45.87], [-2.23, 3.22, 44.34], [-10.73, 4.59, 44.53], [-10.75, 1.88, 44.23], [-0.2, 3.21, 43.16], [-11.99, 5.57, 42.21], [-12.14, 0.76, 42.22], [-11.15, 3.14, 41.37], [-9.15, 3.14, 40.05], [-0.66, 1.78, 40.05], [-0.64, 4.47, 40.05], [-11.14, 3.14, 38.72], [-11.93, 0.71, 37.91], [-12.04, 5.52, 37.92], [-0.27, 3.1, 37.04], [-2.22, 3.13, 35.75], [-10.74, 4.49, 35.64], [-10.69, 1.64, 35.42], [-0.24, 3.25, 34.28]], "largest_force_eV_per_A": 0.051}, "notes_on_the_results": {"warnings": ["Spin–orbit coupling may close or invert GeSb₂Te₄'s gap, so its edges may be out by a few tenths of an eV.", "The Fermi level has reached r²SCAN's own valence band, whose carriers hold it back, so the barriers are less sure. The edges are read just behind the relaxed atoms.", "A negative barrier's size isn't reliable, since the edges were corrected after the charge had settled, and the k-mesh misses the band's extremum. It means that there is little or no barrier, and that the other is about the gap.", "The joined cell has rearranged, moving an atom of Te in GeSb₂Te₄ by 1.7 Å and an atom of Al in FeAl₆ by 2.0 Å, and another search could end elsewhere.", "The crystals have begun to react or mix, and the values include that. These atoms have lost at least half of their shortest bonds to their own crystal, and are bonded to the other: 1 Te of GeSb₂Te₄ (from Sb to Al) and 1 Te of GeSb₂Te₄ (from Sb to Fe).", "Alone, the slab of FeAl₆ has rearranged, moving an atom of Al by 2.6 Å. Its bare levels are that slab's, and the work is measured against it.", "The comparison with measurements had no search of the whole zone, and took every spin–orbit shift from r²SCAN, so it doesn't test how the edges of GeSb₂Te₄ are found here."], "why_null": "Values of other_endings that aren't known to be sound are left out."}, "run_times": ["structure search with the learned potential PET-MAD and D3 (168 atoms): 364 s on 16 vCPUs (AMD EPYC).", "r²SCAN+rVV10 potentials and edges of a bulk crystal in our DFT code (7 atoms): 18 s on 16 vCPUs (Intel Xeon).", "HSE06 band edges of a bulk crystal in our DFT code (7 atoms): 31 s on 16 vCPUs (AMD EPYC).", "r²SCAN+rVV10 relaxation of a slab in our DFT code, 7 runs (84 to 168 atoms): 53 to 855 s each on 16 vCPUs (AMD EPYC, Intel Xeon).", "r²SCAN+rVV10 single point of a slab in our DFT code, 7 runs (84 to 168 atoms): 49 to 523 s each on 16 vCPUs (AMD EPYC, Intel Xeon).", "HSE06 band edges of GeSb₂Te₄, at listed points and over the zone, in our DFT code (7 atoms): 35 s on 16 vCPUs (Intel Xeon).", "HSE06 band edges of GeSb₂Te₄ over the zone, without and with spin–orbit coupling, each started from r²SCAN, in our DFT code (7 atoms): 131 s on 16 vCPUs (Intel Xeon)."]}